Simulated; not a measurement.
{"material": "Fm-3m Pt(110) on P31c Si₃N₄(10-10)", "family": "metals on semiconductors and insulators", "design": {"substrate": "Si3N4 P31c", "film": "Pt", "fit": 1}, "method": "One abrupt interface between two stoichiometric slabs in vacuum, at 0 K, with the film strained to the substrate. Indices are on the axes of each space group's standard setting. Each crystal was relaxed beforehand in r²SCAN+rVV10 in VASP. The learned potential PET-MAD ranked its faces and endings, and with D3 chose the arrangement, and but for magnetic metals and some other magnets set the film's thinning and inner displacements and each slab's far face, which DFT holds as they are. r²SCAN+rVV10 in our DFT code (PAW, 480 eV, dipole correction) relaxed up to 6 Å on each side of the interface, and the same atoms of each slab alone, for up to three pairs of endings. The values are those of the pair with the highest work of separation less the cost of its two cuts, which is the potential's less what the bare slabs gain in DFT. Band edges are those of the unstrained bulk crystals in HSE06, plus any spin–orbit shift from r²SCAN in VASP, lined up by the atoms' potentials in each slab's middle, and followed to the interface along any field there.", "check_against_measurements": {"summary": "The barriers were compared with published measurements on 249 pairs, whatever face was measured and with a pair's two barriers related by its measured gap, and were 0.45 eV off for electrons and 0.53 for holes (root mean square), with the largest misses on wide gaps. Their differences between two substrates under one metal beat predicting none, though for electrons only narrowly without the gaps of over 5 eV, but those between two metals on one substrate didn't: they were 0.44 eV off against 0.38, though 70% of those measured at 0.2 eV or more had the right sign. The works were compared with those of 62 pairs, mostly from liquid drops on ceramics or glass and then raised by 28% (the median by which the solid metals' calculated surface energies exceed their liquids' measured surface tensions), and were 0.76 J/m² too high on average, most of all on nitrides, SiC and diamond, and their differences were worse than predicting none (1.04 against 0.54 J/m²). The dipole is unchecked. Where two metals' barriers were calculated to differ by 0.65 eV or more, the measured difference was typically a third of that, so a ranking of metals is the calculation's, and may not hold in real contacts. The 25 electron barriers that were calculated at 0.6 eV or less, with 1.5 eV or more for holes, were 0.5 eV too low on average. About a fifth of the library was added after this comparison: most of its magnets, ordered alloys and semimetals, every crystal of over 24 atoms, and those with Pr, Nd or a noble gas. Eleven electron barriers with those metals, seven of them Cr's, were then 0.77 eV off, or 0.43 without Cr on BN, which was 2.2 eV too low. Three more were stopped unfinished.", "properties": {"electron barrier": {"bar": "missed, with an error in a change of substrate of 0.63 eV, against a bar of 0.40 and 1.31 for predicting no change", "least_change_taken_as_resolved": "0.65 eV"}, "hole barrier": {"bar": "missed, with an error in a change of substrate of 0.80 eV, against a bar of 0.40 and 1.71 for predicting no change", "least_change_taken_as_resolved": "0.8 eV"}}, "failed": {"a barrier's change between two metals on one substrate": "an error of 0.44 eV, against a bar of 0.40 and 0.38 for predicting no change", "work of separation": "an error in a change of 1.04 J/m², against a bar of 0.45 and 0.54 for predicting no change"}}, "known_limit": "Against measurements of liquid metals on crystals with a gap, this method's works of separation did worse than predicting no change. They are those of ideal, clean faces, and can be many times the measured ones, above all on diamond, SiC and nitrides.", "warnings": ["Only those faces of Si₃N₄ that have small cells were tried, so it may have one of lower energy.", "Nothing tests how far the two crystals would react in time, or whether this interface could be grown. Other faces, endings or oxygen contents can give very different values."], "caution": "Some of these results are doubtful; see the notes after them.", "substrate": {"formula": "Si3N4", "space_group": "P31c", "lattice_lengths_A": [7.744, 7.744, 5.614], "face": "(10-10)", "cells_in_the_ending": 1, "outer_planes_before_relaxing": "Si, SiN at 0.7 Å, N₄ at 1.2 Å, Si at 1.7 Å (the cut goes through a plane of Si₂, and leaves it partly filled, with Si)", "on_the_relaxed_bare_face": "each element's outermost atom lies at a depth of 0.0 Å for N and 0.4 Å for Si", "hse06_gap_eV": 6.14, "r2scan_rvv10_gap_without_spin_orbit_coupling_eV": 5.31, "spin_orbit_coupling_included": false, "bare_ionisation_energy_eV": 8.05, "bare_electron_affinity_eV": 1.91}, "film": {"formula": "Pt", "space_group": "Fm-3m", "lattice_lengths_A": [3.935, 3.935, 3.935], "face": "(110)", "cells_in_the_ending": 1, "outer_planes_before_relaxing": "Pt, Pt at 1.4 Å, Pt at 2.8 Å", "note": "The lattice lengths are the unstrained crystal's, and the bare levels the strained film's.", "bare_work_function_eV": 5.44}, "fit": "4 cells of Pt(110) on 1 of Si₃N₄(10-10), with [1-10] along [0001], in 43.5 Å² and 120 atoms; the film is strained by +0.9% and −1.6% in the plane and +0.9% along its normal", "values": {"electron_barrier_eV": 4.42, "hole_barrier_eV": 1.72, "work_of_separation_J_per_m2": 2.84, "shortest_distance_across_A": 2.07, "interface_dipole_eV": -0.89}, "standard_errors": {}, "definitions": {"electron_barrier_eV": "The substrate's conduction edge less the Fermi level.", "hole_barrier_eV": "The Fermi level less the substrate's valence edge.", "work_of_separation_J_per_m2": "The energy to part the interface into two relaxed slabs, with the film still strained.", "shortest_distance_across_A": "The shortest distance between an atom of the substrate and one of the film.", "interface_dipole_eV": "How far joining raises the film's levels against the substrate's, from where a common vacuum level puts them."}, "search": ["the learned potential PET-MAD, with D3's dispersion, relaxed 32 placings of 2 pairs of endings, and has a work of separation of 2.66 J/m² for this one", "Si₃N₄ ends, before relaxing and in one cell of its face, in Si, SiN at 0.7 Å, N₄ at 1.2 Å, Si at 1.7 Å (the cut goes through a plane of Si₂, and leaves it partly filled, with Si)"], "other_endings": ["in the same DFT with Si₃N₄ ending in N₂, Si₂N at 0.5 Å, Si at 1.1 Å, Si at 1.7 Å (the cut goes through a plane of N₄, and leaves it partly filled, with N₂), which ranks 0.37 J/m² behind: electron barrier 4.27 eV, hole barrier 1.88 eV, dipole −1.12 eV and work of separation 2.70 J/m², with a bare ionisation energy of 8.44 eV for Si₃N₄ and Pt–N nearest across (its joined cell's furthest atom, of Pt, moved 1.34 Å; less sure, for a rearranged joined cell and a rearranged bare slab)"], "bonding": "shortest distance across 2.07 Å (Pt–N, the film's atom first); contacts within 1.17 times their covalent radii and 0.7 Å of both atoms' shortest: Pt–N 9.2 per nm² at 2.07–2.15 Å, Pt–Si 13.8 per nm² at 2.30–2.76 Å", "structure": {"cell_A": [[5.614, 0.0, 0.0], [0.0, 7.744, 0.0], [0.0, 0.0, 44.8]], "symbols": "Si Si N N N N N Si Si Si Si N N N N N N Si Si Si Si N N N N N Si Si Si Si N N N N N Si Si Si Si N N N N N N Si Si Si Si N N N N N Si Si Si Si N N N N N Si Si Si Si N N N N N N Si Si Si Si N N N N N Si Si Pt Pt Pt Pt Pt Pt Pt Pt Pt Pt Pt Pt Pt Pt Pt Pt Pt Pt Pt Pt Pt Pt Pt Pt Pt Pt Pt Pt Pt Pt Pt Pt Pt Pt Pt Pt", "substrate_atoms": 84, "positions_from_the_learned_potential_A": [[5.57, 0.75, 6.76], [2.64, 2.34, 7.38], [1.6, 1.05, 6.9], [4.28, 1.63, 7.23], [2.19, 3.83, 7.03], [0.08, 6.88, 7.25], [2.95, 6.31, 7.6], [1.68, 7.31, 7.86], [4.45, 6.42, 8.37], [4.41, 1.58, 9.05], [2.66, 4.72, 8.35], [4.35, 4.86, 9.04], [2.89, 2.3, 9.2], [1.59, 7.73, 9.53], [4.46, 7.7, 9.54], [0.17, 2.43, 9.53], [1.47, 4.97, 9.66], [5.58, 4.11, 9.97], [1.6, 1.61, 10.06], [1.62, 6.41, 10.61], [4.44, 7.4, 11.21], [0.22, 6.51, 11.63], [3.02, 6.5, 11.61], [5.3, 3.87, 11.7], [1.53, 1.69, 11.78], [4.34, 1.16, 12.08], [5.61, 2.3, 12.36], [5.61, 5.22, 12.74], [2.81, 1.35, 12.9], [2.81, 6.17, 13.29], [1.53, 5.03, 13.56], [4.34, 5.56, 13.86], [2.49, 7.74, 13.94], [0.22, 2.66, 14.04], [3.02, 2.63, 14.06], [1.64, 3.56, 14.48], [4.45, 2.56, 15.05], [4.45, 5.5, 15.6], [2.81, 0.22, 15.63], [4.34, 1.03, 15.87], [3.02, 6.32, 16.15], [1.64, 3.87, 16.18], [4.45, 3.87, 16.18], [0.22, 6.32, 16.2], [1.53, 1.03, 16.48], [5.61, 0.22, 16.72], [1.64, 5.5, 16.75], [1.64, 2.56, 17.3], [4.45, 3.56, 17.87], [0.22, 2.63, 18.29], [3.02, 2.66, 18.31], [5.3, 0.0, 18.41], [1.53, 5.56, 18.49], [4.34, 5.03, 18.79], [5.61, 6.17, 19.06], [5.61, 1.35, 19.45], [2.81, 5.22, 19.61], [2.81, 2.3, 20.0], [1.53, 1.16, 20.27], [4.33, 1.69, 20.55], [2.48, 3.88, 20.65], [0.24, 6.52, 20.74], [3.05, 6.5, 20.75], [1.66, 7.42, 21.18], [4.47, 6.44, 21.75], [4.45, 1.65, 22.28], [2.8, 4.13, 22.35], [4.33, 4.93, 22.62], [3.02, 2.48, 22.84], [1.7, 7.74, 22.86], [4.49, 0.02, 22.84], [0.21, 2.52, 22.81], [1.53, 4.94, 23.25], [0.01, 4.13, 23.45], [1.61, 1.64, 23.35], [1.71, 6.48, 24.1], [4.5, 7.44, 24.54], [0.36, 6.8, 25.06], [3.17, 6.47, 25.05], [5.23, 3.84, 25.16], [1.49, 1.76, 25.06], [4.24, 1.27, 25.3], [0.01, 2.24, 25.81], [2.87, 2.18, 25.98], [0.9, 3.82, 38.04], [2.3, 1.88, 36.84], [3.7, 3.82, 35.35], [2.29, 1.88, 33.94], [0.89, 3.82, 32.57], [2.31, 1.87, 31.13], [0.93, 3.79, 29.75], [2.38, 1.98, 28.22], [0.84, 4.3, 26.81], [0.9, 7.69, 38.04], [2.3, 5.75, 36.84], [3.7, 7.69, 35.35], [2.29, 5.75, 33.94], [0.89, 7.69, 32.57], [2.29, 5.77, 31.17], [0.91, 7.73, 29.68], [2.33, 5.64, 28.44], [0.66, 7.36, 27.04], [3.71, 3.82, 38.04], [5.11, 1.88, 36.84], [0.89, 3.82, 35.35], [5.1, 1.88, 33.94], [3.7, 3.82, 32.57], [5.13, 1.88, 31.13], [3.75, 3.75, 29.75], [5.23, 1.96, 28.13], [3.43, 4.39, 26.09], [3.71, 7.69, 38.04], [5.11, 5.75, 36.84], [0.89, 7.69, 35.35], [5.1, 5.75, 33.94], [3.7, 7.69, 32.57], [5.09, 5.77, 31.19], [3.72, 0.02, 29.69], [5.01, 5.67, 28.52], [3.4, 7.47, 26.98]], "relaxed_positions_A": [[5.57, 0.75, 6.76], [2.64, 2.34, 7.38], [1.6, 1.05, 6.9], [4.28, 1.63, 7.23], [2.19, 3.83, 7.03], [0.08, 6.88, 7.25], [2.95, 6.31, 7.6], [1.68, 7.31, 7.86], [4.45, 6.42, 8.37], [4.41, 1.58, 9.05], [2.66, 4.72, 8.35], [4.35, 4.86, 9.04], [2.89, 2.3, 9.2], [1.59, 7.73, 9.53], [4.46, 7.7, 9.54], [0.17, 2.43, 9.53], [1.47, 4.97, 9.66], [5.58, 4.11, 9.97], [1.6, 1.61, 10.06], [1.62, 6.41, 10.61], [4.44, 7.4, 11.21], [0.22, 6.51, 11.63], [3.02, 6.5, 11.61], [5.3, 3.87, 11.7], [1.53, 1.69, 11.78], [4.34, 1.16, 12.08], [5.61, 2.3, 12.36], [5.61, 5.22, 12.74], [2.81, 1.35, 12.9], [2.81, 6.17, 13.29], [1.53, 5.03, 13.56], [4.34, 5.56, 13.86], [2.49, 7.74, 13.94], [0.22, 2.66, 14.04], [3.02, 2.63, 14.06], [1.64, 3.56, 14.48], [4.45, 2.56, 15.05], [4.45, 5.5, 15.6], [2.81, 0.22, 15.63], [4.34, 1.03, 15.87], [3.02, 6.32, 16.15], [1.64, 3.87, 16.18], [4.45, 3.87, 16.18], [0.22, 6.32, 16.2], [1.53, 1.03, 16.48], [5.61, 0.22, 16.72], [1.64, 5.5, 16.75], [1.64, 2.56, 17.3], [4.45, 3.56, 17.87], [0.22, 2.63, 18.29], [3.02, 2.66, 18.31], [5.3, 0.0, 18.41], [1.53, 5.56, 18.49], [4.34, 5.03, 18.79], [5.61, 6.17, 19.06], [5.61, 1.35, 19.45], [2.81, 5.22, 19.61], [2.81, 2.3, 20.0], [1.53, 1.16, 20.27], [4.33, 1.69, 20.56], [2.49, 3.88, 20.66], [0.23, 6.53, 20.75], [3.04, 6.5, 20.76], [1.66, 7.43, 21.19], [4.46, 6.45, 21.75], [4.44, 1.67, 22.28], [2.79, 4.14, 22.35], [4.32, 4.95, 22.62], [3.02, 2.49, 22.85], [1.7, 7.75, 22.87], [4.49, 0.04, 22.85], [0.21, 2.53, 22.83], [1.53, 4.95, 23.27], [-0.0, 4.14, 23.46], [1.61, 1.65, 23.38], [1.71, 6.5, 24.12], [4.48, 7.48, 24.55], [0.35, 6.85, 25.07], [3.16, 6.53, 25.08], [5.2, 3.83, 25.15], [1.49, 1.79, 25.09], [4.23, 1.29, 25.36], [0.01, 2.26, 25.87], [2.87, 2.17, 26.05], [0.92, 3.67, 38.06], [2.32, 1.74, 36.85], [3.72, 3.67, 35.36], [2.31, 1.73, 33.96], [0.91, 3.67, 32.59], [2.34, 1.73, 31.14], [0.97, 3.65, 29.77], [2.42, 1.83, 28.28], [0.88, 4.4, 26.69], [0.92, 7.54, 38.06], [2.32, 5.61, 36.85], [3.72, 7.54, 35.36], [2.31, 5.61, 33.96], [0.91, 7.54, 32.59], [2.32, 5.61, 31.2], [0.95, 7.57, 29.74], [2.37, 5.51, 28.47], [0.68, 7.28, 27.07], [3.72, 3.67, 38.06], [5.12, 1.74, 36.85], [0.91, 3.67, 35.36], [5.12, 1.73, 33.96], [3.71, 3.67, 32.59], [5.16, 1.73, 31.14], [3.78, 3.6, 29.78], [5.29, 1.86, 28.17], [3.49, 4.38, 26.19], [3.72, 7.54, 38.06], [5.12, 5.61, 36.85], [0.91, 7.54, 35.36], [5.12, 5.61, 33.96], [3.71, 7.54, 32.59], [5.12, 5.61, 31.23], [3.75, -0.15, 29.75], [5.07, 5.54, 28.55], [3.43, 7.4, 27.02]], "largest_force_eV_per_A": 0.057}, "notes_on_the_results": {"warnings": ["Alone, the slab of Si₃N₄ has states deep in its gap, as a face that isn't fully reconstructed does. Its bare levels, the dipole and the work may therefore be far from a real surface's, and so may the line-up where the crystals hardly bond.", "Alone, the slab of Si₃N₄ has rearranged, moving an atom of Si by 2.0 Å. Its bare levels are that slab's, and the work is measured against it."]}, "run_times": ["structure search with the learned potential PET-MAD and D3 (120 atoms): 472 s on 16 vCPUs (AMD EPYC).", "r²SCAN+rVV10 potentials and edges of a bulk crystal in our DFT code (28 atoms): 8 s on 16 vCPUs (AMD EPYC).", "HSE06 band edges of a bulk crystal in our DFT code (28 atoms): 12 s on 16 vCPUs (AMD EPYC).", "r²SCAN+rVV10 relaxation of a slab in our DFT code, 5 runs (36 to 120 atoms): 27 to 360 s each on 16 vCPUs (AMD EPYC, Intel Xeon).", "r²SCAN+rVV10 single point of a slab in our DFT code, 5 runs (36 to 120 atoms): 39 to 243 s each on 16 vCPUs (AMD EPYC, Intel Xeon)."]}